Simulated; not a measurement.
{"series": "Ordered monolayers: R = butyl; Si–H* + R–C≡CH → Si–CH=CHR*", "what_changes": "the face", "about": "These values are gathered from the members' own records, and the series may have further members that aren't given here. A pair of members is compared in the methods that have both. The methods disagree on it if two put it in opposite orders, each by more than any stated margin, and it's otherwise too close to tell if one is within that margin. Signs are counted likewise. A percentage is null where the mean size is within the margin. Agreement between methods doesn't show that they're right.", "quantities": [{"quantity": "the energy of the equation, per molecule, in eV", "methods_and_checks": ["Plane-wave PAW DFT in VASP 6.6.1, at 0 K with no vibrations. rev-vdW-DF2 relaxed the structures, and r²SCAN+rVV10, optB88-vdW and BEEF-vdW are single points on those. Each member's value is that of its density nearest to close packing, of up to three, leaving out any so crowded that a sparser layer is over 0.1 eV lower per molecule and lower even per area, and if possible any with an unbound molecule. Its note gives that density, which also moves its values. These calculations missed our marks against measured monolayers, as their changes of work function are off by 69 to 87%, mostly too negative, and their energies are unchecked. A second, harder search of 55 random layers found a packing over 0.1 eV lower for 3 of them, by up to 0.3 eV (16%). It moved their changes of work function, which depend strongly on the packing, by about 0.14 eV (12%) on average, and by up to 1.6 eV."], "members": [{"member": "Si(100)-(2×1), with one H on each dimer atom", "note": "At 3.38 molecules per nm².", "rev-vdW-DF2": -2.31, "r²SCAN+rVV10": -2.39, "optB88-vdW": -2.43, "BEEF-vdW": -2.09}, {"member": "Si(110), with one H on each top Si atom", "note": "At 4.79 molecules per nm².", "rev-vdW-DF2": -2.25, "r²SCAN+rVV10": -2.33, "optB88-vdW": -2.38, "BEEF-vdW": -2.04}, {"member": "Si(111), with one H on each top Si atom", "note": "At 3.91 molecules per nm².", "rev-vdW-DF2": -2.32, "r²SCAN+rVV10": -2.38, "optB88-vdW": -2.44, "BEEF-vdW": -2.14}], "agreement": {"margin": 0.1, "all methods": {"on_each_member's_sign": {"agree": 3, "disagree": 0}, "on_each_pair's_order": {"agree": 0, "disagree": 0, "too_close_to_tell": 3}}, "r²SCAN+rVV10 against rev-vdW-DF2": {"on_each_member's_sign": {"agree": 3, "disagree": 0}, "on_each_pair's_order": {"agree": 0, "disagree": 0, "too_close_to_tell": 3}, "mean_difference": -0.0733, "mean_absolute_difference_as_percent_of_the_mean_size": 3.2, "mean_absolute_difference_in_changes_between_members_as_percent_of_their_mean_size": null}, "optB88-vdW against rev-vdW-DF2": {"on_each_member's_sign": {"agree": 3, "disagree": 0}, "on_each_pair's_order": {"agree": 0, "disagree": 0, "too_close_to_tell": 3}, "mean_difference": -0.123, "mean_absolute_difference_as_percent_of_the_mean_size": 5.4, "mean_absolute_difference_in_changes_between_members_as_percent_of_their_mean_size": null}, "BEEF-vdW against rev-vdW-DF2": {"on_each_member's_sign": {"agree": 3, "disagree": 0}, "on_each_pair's_order": {"agree": 0, "disagree": 0, "too_close_to_tell": 3}, "mean_difference": 0.203, "mean_absolute_difference_as_percent_of_the_mean_size": 8.9, "mean_absolute_difference_in_changes_between_members_as_percent_of_their_mean_size": null}}}, {"quantity": "the change of work function, in eV", "methods_and_checks": ["Plane-wave PAW DFT in VASP 6.6.1, at 0 K with no vibrations. rev-vdW-DF2 relaxed the structures, and r²SCAN+rVV10, optB88-vdW and BEEF-vdW are single points on those. Each member's value is that of its density nearest to close packing, of up to three, leaving out any so crowded that a sparser layer is over 0.1 eV lower per molecule and lower even per area, and if possible any with an unbound molecule. Its note gives that density, which also moves its values. These calculations missed our marks against measured monolayers, as their changes of work function are off by 69 to 87%, mostly too negative, and their energies are unchecked. A second, harder search of 55 random layers found a packing over 0.1 eV lower for 3 of them, by up to 0.3 eV (16%). It moved their changes of work function, which depend strongly on the packing, by about 0.14 eV (12%) on average, and by up to 1.6 eV."], "members": [{"member": "Si(100)-(2×1), with one H on each dimer atom", "note": "At 3.38 molecules per nm².", "rev-vdW-DF2": -0.89, "r²SCAN+rVV10": -0.91, "optB88-vdW": -0.88, "BEEF-vdW": -0.89}, {"member": "Si(110), with one H on each top Si atom", "note": "At 4.79 molecules per nm².", "rev-vdW-DF2": -1.09, "r²SCAN+rVV10": -1.12, "optB88-vdW": -1.08, "BEEF-vdW": -1.07}, {"member": "Si(111), with one H on each top Si atom", "note": "At 3.91 molecules per nm².", "rev-vdW-DF2": -1.02, "r²SCAN+rVV10": -1.04, "optB88-vdW": -1.02, "BEEF-vdW": -1.01}], "agreement": {"margin": 0.3, "all methods": {"on_each_member's_sign": {"agree": 3, "disagree": 0}, "on_each_pair's_order": {"agree": 0, "disagree": 0, "too_close_to_tell": 3}}, "r²SCAN+rVV10 against rev-vdW-DF2": {"on_each_member's_sign": {"agree": 3, "disagree": 0}, "on_each_pair's_order": {"agree": 0, "disagree": 0, "too_close_to_tell": 3}, "mean_difference": -0.0233, "mean_absolute_difference_as_percent_of_the_mean_size": 2.3, "mean_absolute_difference_in_changes_between_members_as_percent_of_their_mean_size": null}, "optB88-vdW against rev-vdW-DF2": {"on_each_member's_sign": {"agree": 3, "disagree": 0}, "on_each_pair's_order": {"agree": 0, "disagree": 0, "too_close_to_tell": 3}, "mean_difference": 0.00667, "mean_absolute_difference_as_percent_of_the_mean_size": 0.7, "mean_absolute_difference_in_changes_between_members_as_percent_of_their_mean_size": null}, "BEEF-vdW against rev-vdW-DF2": {"on_each_member's_sign": {"agree": 3, "disagree": 0}, "on_each_pair's_order": {"agree": 0, "disagree": 0, "too_close_to_tell": 3}, "mean_difference": 0.01, "mean_absolute_difference_as_percent_of_the_mean_size": 1.0, "mean_absolute_difference_in_changes_between_members_as_percent_of_their_mean_size": null}}}]}